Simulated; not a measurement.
{"property": "how strain changes a point defect's energies", "host": "monoclinic HfO2", "formula": "HfO2", "defect": "W on a site of Hf", "symbol": "W_Hf", "method": "Plane-wave PAW DFT, in a supercell of 144 sites with one k-point away from Γ, Gaussian smearing of 0.01 eV and no symmetry, at 0 K and without vibrations, dispersion or spin–orbit coupling. Each charge starts from its own lowest site, structure and spin, which a search of many sites, rebonded shapes and random moves had found in r²SCAN and HSE06, without strain and with an older build. HSE06 relaxed the atoms to 0.005 eV/Å without strain, and to 0.01 at each strain of the series. DD-r²SCAN and r²SCAN each moved the atoms again, without strain. Each method has its own lattice and elastic constants, and its cutoff's middle is 510 eV in HSE06, 570 eV in DD-r²SCAN and 570 eV in r²SCAN. DD-r²SCAN is a dielectric-dependent global hybrid on r²SCAN, whose 22.0% of exact exchange is the inverse of r²SCAN's optical permittivity. Each relaxed cell was searched for lower electronic states, with an open shell's net spin held. A strained one starts from the unstrained structure and magnetic order, so another form may come lower under strain. Dipoles come from the stress less the perfect supercell's, averaged over the defect's own symmetry. Charged formation energies have Kumagai and Oba's correction, with r²SCAN's static permittivity and its slope in the strain. Their dipoles take the band edge's own slope, in place of the program's estimated offset.", "known_error": "Against measurements, and as a share of their mean size, HSE06 missed the volumes of 12 dopants in Si, Ge, GaAs and diamond by 20% on average, the pressure shifts of 16 levels in Si, Ge, GaAs and InP by 19%, and the traceless dipoles of 6 defects in Si and diamond by 26%, with every clear sign right. Most of those levels' shifts are largely the band's own. No other host was checked, and so no oxide or nitride.", "definitions": "Strain and stress are positive in tension. The conventional cell's a lies along x and its b in the plane of x and y, and tensors are listed as xx, yy, zz, yz, xz and xy. The elastic dipole is minus the formation energy's slope in the strain, with the atoms' chemical potentials fixed. The relaxation volume is that energy's slope in the pressure, where 1 Å³ is 6.24 meV/GPa. It's the crystal's change of volume at a fixed number of sites. An atom's listed neighbours are only its nearest, and may leave out bonds that are over about a tenth longer. A charged defect's values depend on where its electrons go, and have the Fermi level tied to the valence band's top unless they name the conduction band. Where a strain splits either edge, dipoles and slopes take its mean, while the series takes the highest valence state and the lowest conduction one. Under biaxial strain the crystal is a film on the named plane with a free face, and under uniaxial stress a bar along the named direction with free sides, both by linear elasticity. The values hold only for the printed form and its copies under the host's symmetry. Any form on an unlike site or along an unlike bond wasn't strained, though it can lie close in energy and have slopes of the other sign.", "notes": ["By the search it can also take the charge -3 and -1, at which it wasn't strained.", "All the methods share a supercell and k-point that needn't have the host's symmetry. Where an unpaired electron has nearly equal orbitals to choose from, that can pick one or turn the dipole."], "host_crystal": {"space_group": "P2_1/c", "a_b_c_Å": {"HSE06": [5.127, 5.174, 5.302], "DD-r²SCAN": [5.102, 5.164, 5.274], "r²SCAN": [5.113, 5.182, 5.295]}, "β_in_HSE06_degrees": 99.6, "volume_per_atom_Å3": {"HSE06": 11.56, "DD-r²SCAN": 11.42, "r²SCAN": 11.53}, "bulk_modulus_GPa": {"HSE06": 209, "DD-r²SCAN": 202, "r²SCAN": 195}, "elastic_constants_in_HSE06_GPa": {"C11": 358, "C12": 180, "C13": 107, "C15": 45, "C22": 421, "C23": 174, "C25": -9, "C33": 305, "C35": 2, "C44": 97, "C46": -11, "C55": 101, "C66": 141}, "band_gap_eV": {"HSE06": 5.72, "DD-r²SCAN": 6.59, "r²SCAN": 4.59}, "gap_under_pressure_meV_per_GPa": {"HSE06": 0.4, "DD-r²SCAN": 7.8, "r²SCAN": 5.4}, "dipole_to_add_per_unit_charge_for_the_conduction_band_in_HSE06_eV": [0.9, 1.7, -2.1, 0.0, -2.7, 0.0]}, "states": [{"charge": 2, "net_spin_μB": 0, "structure_in_HSE06": {"point_group_within_0.1_Å": "1", "in_words": "One W has 7 O at 1.85 to 2.19 Å, and lies on a site of Hf, which in the perfect crystal has 7 neighbours at a mean 2.15 Å.", "nearest_atoms_Å": ["W 0.00 0.00 0.00", "O 1.11 -1.34 -0.64", "O 1.53 1.06 0.26", "O -0.60 1.37 -1.26", "O -1.47 -1.01 0.87", "O 0.67 -0.58 1.81", "O -1.08 -0.98 -1.58", "O -1.05 1.51 1.20"]}, "Bader_charges_and_volumes_in_HSE06": "W +3.24 e and 8.6 Å³; the perfect host's Hf +2.77 e and 9.8 Å³; the perfect host's O -1.39 e and 12.5 Å³", "elastic_dipole_eV": {"HSE06": [-11.9, -4.9, -1.2, 1.0, 1.1, 1.8], "DD-r²SCAN": [-13.2, -5.2, -3.6, 0.8, 1.4, 1.8], "r²SCAN": [-11.8, -4.4, -2.7, 0.9, 1.1, 1.7]}, "relaxation_volume_Å3": {"HSE06": -4.7, "DD-r²SCAN": -6.4, "r²SCAN": -5.7}, "relaxation_volume_with_the_Fermi_level_at_the_conduction_band_Å3": {"HSE06": -4.6, "DD-r²SCAN": -3.9, "r²SCAN": -3.9}, "slopes_of_the_formation_energy": {"meV_per_%_of_biaxial_strain": {"(0 0 1)": {"HSE06": 161, "DD-r²SCAN": 154, "r²SCAN": 139}}, "meV_per_%_of_strain_under_uniaxial_stress": {"[1 0 0]": {"HSE06": 103, "DD-r²SCAN": 116, "r²SCAN": 104}}}}, {"charge": 1, "net_spin_μB": 1, "structure_in_HSE06": {"point_group_within_0.04_Å": "1", "in_words": "One W has 7 O at 1.91 to 2.21 Å, and lies on a site of Hf, which in the perfect crystal has 7 neighbours at a mean 2.15 Å. The largest moments, in μB, are 0.77 on W.", "nearest_atoms_Å": ["W 0.00 0.00 0.00", "O -1.11 1.39 0.71", "O -1.56 -1.14 -0.25", "O -0.70 0.61 -1.79", "O 1.51 1.04 -0.91", "O 0.59 -1.46 1.36", "O 1.10 0.97 1.60", "O 1.07 -1.53 -1.18"]}, "Bader_charges_and_volumes_in_HSE06": "W +2.88 e and 9.8 Å³", "elastic_dipole_eV": {"HSE06": [-9.3, -5.8, -3.1, 0.4, -0.4, 1.8], "DD-r²SCAN": [-9.8, -5.8, -3.8, 0.3, -0.3, 1.8], "r²SCAN": [-8.8, -5.1, -3.1, 0.3, -0.4, 1.8]}, "relaxation_volume_Å3": {"HSE06": -4.5, "DD-r²SCAN": -5.0, "r²SCAN": -4.6}, "relaxation_volume_with_the_Fermi_level_at_the_conduction_band_Å3": {"HSE06": -4.4, "DD-r²SCAN": -3.8, "r²SCAN": -3.7}, "slopes_of_the_formation_energy": {"meV_per_%_of_biaxial_strain": {"(0 0 1)": {"HSE06": 121, "DD-r²SCAN": 119, "r²SCAN": 109}}, "meV_per_%_of_strain_under_uniaxial_stress": {"[1 0 0]": {"HSE06": 65, "DD-r²SCAN": 70, "r²SCAN": 64}}}}, {"charge": 0, "net_spin_μB": 2, "structure_in_HSE06": {"point_group_within_0.04_Å": "1", "in_words": "One W has 7 O at 2.02 to 2.19 Å, and lies on a site of Hf, which in the perfect crystal has 7 neighbours at a mean 2.15 Å. The largest moments, in μB, are 1.53 on W.", "nearest_atoms_Å": ["W 0.00 0.00 0.00", "O -1.69 -1.08 -0.24", "O -1.21 1.48 0.76", "O -0.76 0.68 -1.78", "O 1.56 1.10 -0.95", "O 0.60 -1.46 1.44", "O 1.04 -1.52 -1.15", "O 1.09 1.01 1.61"]}, "Bader_charges_and_volumes_in_HSE06": "W +2.50 e and 11.2 Å³", "elastic_dipole_eV": {"HSE06": [-3.6, -4.4, -3.9, -0.7, -1.4, 0.2], "DD-r²SCAN": [-3.2, -4.2, -3.4, -0.7, -1.4, 0.1], "r²SCAN": [-3.1, -4.0, -3.3, -0.6, -1.5, 0.1]}, "relaxation_volume_Å3": {"HSE06": -2.8, "DD-r²SCAN": -2.4, "r²SCAN": -2.4}, "slopes_of_the_formation_energy": {"meV_per_%_of_biaxial_strain": {"(0 0 1)": {"HSE06": 40, "DD-r²SCAN": 38, "r²SCAN": 35}}, "meV_per_%_of_strain_under_uniaxial_stress": {"[1 0 0]": {"HSE06": 8, "DD-r²SCAN": 5, "r²SCAN": 5}}}}], "levels": [{"transition": "(+2/+1)", "above_the_valence_band_eV": {"HSE06": 2.8, "DD-r²SCAN": 3.14, "r²SCAN": 2.22}, "growth_of_its_distance_from_the_valence_band_meV_per_GPa": {"HSE06": 1, "DD-r²SCAN": 9, "r²SCAN": 7}, "growth_of_its_distance_from_the_conduction_band_meV_per_GPa": {"HSE06": -1, "DD-r²SCAN": -1, "r²SCAN": -1}}, {"transition": "(+1/0)", "above_the_valence_band_eV": {"HSE06": 3.47, "DD-r²SCAN": 3.8, "r²SCAN": 2.8}, "growth_of_its_distance_from_the_valence_band_meV_per_GPa": {"HSE06": 11, "DD-r²SCAN": 17, "r²SCAN": 14}, "growth_of_its_distance_from_the_conduction_band_meV_per_GPa": {"HSE06": -10, "DD-r²SCAN": -9, "r²SCAN": -8}}], "agreement_of_the_methods": "Each of the defect's volumes and slopes has 3 methods. Of the 13 that aren't close to zero, they agree on every sign, and their range is a median 15% of the largest size. They agree on the order of the charges' volumes.", "series_in_HSE06": {"hydrostatic_pressure": {"volume_change_%": [-1.5, 0.0, 1.5], "pressure_GPa": [3.05, 0.0, -3.16], "band_gap_eV": [5.732, 5.718, 5.723], "charge_+2": {"change_in_formation_energy_meV": [-109, 0, 66], "the_same_at_the_conduction_band_meV": [-81, 0, 76], "mean_distance_from_W_to_its_5_nearest_O_Å": [1.94, 1.939, 1.937]}, "charge_+1": {"change_in_formation_energy_meV": [-92, 0, 81], "the_same_at_the_conduction_band_meV": [-79, 0, 85], "mean_distance_from_W_to_its_5_nearest_O_Å": [1.998, 2.001, 2.005]}, "charge_0": {"change_in_formation_energy_meV": [-51, 0, 57], "mean_distance_from_W_to_its_7_nearest_O_Å": [2.1, 2.109, 2.118]}, "(+2/+1)_above_the_valence_band_eV": [2.816, 2.799, 2.813], "(+1/0)_above_the_valence_band_eV": [3.509, 3.467, 3.443]}, "biaxial_strain_on_(0 0 1)": {"strain_%": [-2.0, -1.0, 0.0, 1.0, 2.0], "stress_GPa": [-8.91, -4.41, 0.0, 4.24, 8.28], "volume_change_per_unit_strain": 1.08, "band_gap_eV": [5.882, 5.782, 5.718, 5.67, 5.63], "rise_of_the_valence_top_beyond_its_mean_slope_meV": [-37, -8, 0, -7, -28], "charge_+2": {"change_in_formation_energy_meV": [-421, -182, 0, 134, 223], "the_same_at_the_conduction_band_meV": [-94, -55, 0, 37, 47], "mean_distance_from_W_to_its_5_nearest_O_Å": [1.925, 1.933, 1.939, 1.943, 1.946]}, "charge_+1": {"change_in_formation_energy_meV": [-292, -132, 0, 109, 198], "the_same_at_the_conduction_band_meV": [-128, -68, 0, 61, 110], "mean_distance_from_W_to_its_5_nearest_O_Å": [1.985, 1.994, 2.001, 2.009, 2.015]}, "charge_0": {"change_in_formation_energy_meV": [-96, -44, 0, 36, 67], "mean_distance_from_W_to_its_7_nearest_O_Å": [2.095, 2.102, 2.109, 2.117, 2.124]}, "(+2/+1)_above_the_valence_band_eV": [2.928, 2.849, 2.799, 2.774, 2.774], "(+1/0)_above_the_valence_band_eV": [3.663, 3.556, 3.467, 3.394, 3.336]}, "uniaxial_stress_along_[1 0 0]": {"strain_%": [-1.0, 0.0, 1.0], "stress_GPa": [-2.48, 0.0, 2.59], "volume_change_per_unit_strain": 0.49, "band_gap_eV": [5.737, 5.718, 5.7], "charge_+2": {"change_in_formation_energy_meV": [-104, 0, 98], "the_same_at_the_conduction_band_meV": [-66, 0, 61], "mean_distance_from_W_to_its_5_nearest_O_Å": [1.938, 1.939, 1.939]}, "charge_+1": {"change_in_formation_energy_meV": [-64, 0, 64], "the_same_at_the_conduction_band_meV": [-46, 0, 45], "mean_distance_from_W_to_its_5_nearest_O_Å": [2.0, 2.001, 2.003]}, "charge_0": {"change_in_formation_energy_meV": [-7, 0, 8], "mean_distance_from_W_to_its_7_nearest_O_Å": [2.107, 2.109, 2.111]}, "(+2/+1)_above_the_valence_band_eV": [2.838, 2.799, 2.765], "(+1/0)_above_the_valence_band_eV": [3.524, 3.467, 3.412]}}, "run_times": ["HSE06 relaxation and search for lower states of the perfect supercell, in the DFT code (144 atoms): 42 s on one H200.", "HSE06 relaxation and search for lower states, in the DFT code, 3 runs (144 atoms): 39 to 53 s each on one H200.", "HSE06 relaxations and searches for lower states under strain of the perfect supercell, in the DFT code, 2 runs (144 atoms): 76 to 92 s each on one H200.", "HSE06 relaxations and searches for lower states under strain of the perfect supercell, in the DFT code (144 atoms): 138 s on one H100.", "HSE06 relaxations and searches for lower states under strain, in the DFT code, 3 runs (144 atoms): 267 to 384 s each on one H200.", "DD-r²SCAN relaxation and search for lower states of the perfect supercell, in the DFT code (144 atoms): 56 s on one H200.", "DD-r²SCAN relaxation and search for lower states, in the DFT code, 3 runs (144 atoms): 49 to 80 s each on one H200.", "r²SCAN relaxation and search for lower states of the perfect supercell, in the DFT code (144 atoms): 178 s on 16 vCPUs (AMD EPYC).", "r²SCAN relaxation and search for lower states, in the DFT code, 3 runs (144 atoms): 195 to 382 s each on 16 vCPUs (AMD EPYC)."]}